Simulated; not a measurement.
{"series": "incorporation of an adatom, as the crystal changes (dopant: In; its sublattice: cation sites; face: (110); cover: none)", "what_changes": "the crystal", "about": "These values are gathered from the members' own records, and the series may have further members that aren't given here. A pair of members is compared in the methods that have both. The methods disagree on it if two put it in opposite orders, each by more than any stated margin, and it's otherwise too close to tell if one is within that margin. Signs are counted likewise. A percentage is null where the mean size is within the margin. Agreement between methods doesn't show that they're right.", "quantities": [{"quantity": "the incorporation energy, in eV", "methods_and_checks": ["Plane-wave PAW DFT on slabs in the DFT code, with no zero-point terms. A learned potential proposed the structures, r²SCAN+rVV10 converged them, and any other method is a single point on those. This sort of energy hasn't been checked against measurements. RPBE has no dispersion term, so can put a state that dispersion binds, as it does a large adsorbed molecule, far too high. The methods' agreement is therefore also counted without it."], "members": [{"member": "AlAs", "r²SCAN+rVV10": 1.0, "HSE06-D3(BJ)": 0.95, "rev-vdW-DF2": 1.04, "RPBE": 1.04}, {"member": "GaAs", "r²SCAN+rVV10": 0.43, "HSE06-D3(BJ)": 0.39, "rev-vdW-DF2": 0.4, "RPBE": 0.46}, {"member": "GaSb", "note": "Its own record lists a doubt.", "r²SCAN+rVV10": 0.3, "HSE06-D3(BJ)": 0.3, "rev-vdW-DF2": 0.28, "RPBE": 0.36}], "agreement": {"margin": 0.03, "all methods but RPBE": {"on_each_member's_sign": {"agree": 3, "disagree": 0}, "on_each_pair's_order": {"agree": 3, "disagree": 0}}, "all methods": {"on_each_member's_sign": {"agree": 3, "disagree": 0}, "on_each_pair's_order": {"agree": 3, "disagree": 0}}, "HSE06-D3(BJ) against r²SCAN+rVV10": {"on_each_member's_sign": {"agree": 3, "disagree": 0}, "on_each_pair's_order": {"agree": 3, "disagree": 0}, "mean_difference": -0.03, "mean_absolute_difference_as_percent_of_the_mean_size": 5.2, "mean_absolute_difference_in_changes_between_members_as_percent_of_their_mean_size": 7.1}, "rev-vdW-DF2 against r²SCAN+rVV10": {"on_each_member's_sign": {"agree": 3, "disagree": 0}, "on_each_pair's_order": {"agree": 3, "disagree": 0}, "mean_difference": -0.00333, "mean_absolute_difference_as_percent_of_the_mean_size": 5.2, "mean_absolute_difference_in_changes_between_members_as_percent_of_their_mean_size": 10.0}, "RPBE against r²SCAN+rVV10": {"on_each_member's_sign": {"agree": 3, "disagree": 0}, "on_each_pair's_order": {"agree": 3, "disagree": 0}, "mean_difference": 0.0433, "mean_absolute_difference_as_percent_of_the_mean_size": 7.5, "mean_absolute_difference_in_changes_between_members_as_percent_of_their_mean_size": 4.3}}}]}